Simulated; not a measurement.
{"formula": "Fr2RbScAt6", "space_group": "Fm-3m", "property": "Bader charges", "method": {"name": "r²SCAN+rVV10, with Bader's analysis of the density", "program": "our DFT code", "known_error": "In our tests on over 100 crystals, our DFT code's and VASP's mean charges of an element differed by 0.01 e in the median, and by about 0.3 e at most, in perchlorates, where our DFT code's match a calculation with all the electrons."}, "notes": ["A Bader charge is not an oxidation state: in a salt it's usually smaller, and in an alloy it also counts how the atoms share the space.", "Our own script averages the atoms' charges, and gives any maximum of the density on a bond between two like atoms of a non-metal or metalloid to those atoms.", "The values leave out spin–orbit coupling.", "The remaining notes are on the crystal's structure and ground state.", "Nearly all the compounds of At and Fr from which the hull is built are copies of like elements' compounds, so a missing competing phase is likelier than usual.", "Spin–orbit coupling, left out unless a result names it, is strong in At. In our r²SCAN tests it raised four astatides' formation energies by 0.2 eV per At atom, lowered KAtF₄'s by as much, and narrowed the astatides' gaps by up to 0.9 eV.", "The gap in r²SCAN+rVV10 is typically 20 to 30% too narrow, by our tests.", "With spin–orbit coupling a gap in r²SCAN+rVV10 is usually too narrow, so it needn't be nearer the real one than the gap without."], "values": {"mean_charges_e": {"Fr": 0.86, "Rb": 0.77, "Sc": 1.75, "At": -0.71}, "mean_basin_volumes_Å3": {"Fr": 53.2, "Rb": 26.6, "Sc": 11.8, "At": 62.1}}, "structure": {"cell": {"a": 12.798}, "sites": [["Fr", "8c", 0.25, 0.25, 0.25], ["Rb", "4a", 0, 0, 0], ["Sc", "4b", 0.5, 0.5, 0.5], ["At", "24e", 0.269, 0, 0]], "relaxed_in": "r²SCAN+rVV10", "starting_structure": "a guess, made by putting other elements into another crystal's structure, with its cell estimated from like compounds, by learned potentials and a fit to DFT's volumes"}, "ground_state": {"method": "r²SCAN+rVV10", "program": "our DFT code", "energy_above_hull_meV_per_atom": 66, "magnetic_order": "none"}, "run_times": {"this_property": ["Our DFT code, r²SCAN+rVV10 single point with Bader charges (10 atoms, 4×4×4 k-mesh): 42 s on 4 vCPUs (Intel Xeon)."]}}